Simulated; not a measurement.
{"series": "Paramagnetic Os on a site of a group-IV crystal, at the charge +1, with S = 1/2", "what_changes": "the host or the site, and with them perhaps the atom that holds the spin", "about": "These values are gathered from the members' own records, and the series may have further members that aren't given here. A pair of members is compared in the methods that have both. The methods disagree on it if two put it in opposite orders, each by more than any stated margin, and it's otherwise too close to tell if one is within that margin. Signs are counted likewise. A percentage is null where the mean size is within the margin. Agreement between methods doesn't show that they're right.", "quantities": [{"quantity": "the isotropic hyperfine coupling of ¹⁸⁹Os, in MHz", "methods_and_checks": ["These are calculated by DFT in VASP, in HSE06, a dielectric-dependent PBE0, r²SCAN and PBEsol, all at HSE06's static structure, with no spin–orbit coupling. Even in the hybrids, a small isotropic part can be off by tens of per cent or more for that reason, as each record's tests on radicals show. Each cell has one k-point. For the same spin density a coupling goes as 1/S. Against measured couplings, HSE06's median error in size was 7% for nuclei other than transition-metal guests' own, which passed our check, and 39% for those, which missed it: d³ and d⁵ ions were too small, and the d⁷ and d⁸ ions of Co, Ni and Cu too large."], "members": [{"member": "Os_C(+1) in diamond", "note": "the PAW file's error in its metal's a is large. In r²SCAN its spin has another shape than in HSE06, and is probably another state's.", "HSE06": -156.0, "DD-PBE0": -155.0, "PBEsol": -61.8}, {"member": "Os_Si(+1) in 4H-SiC", "note": "on the quasi-cubic site of Si; the PAW file's error in its metal's a is large", "HSE06": -182.0, "DD-PBE0": -175.0, "PBEsol": -110.0}], "agreement": {"margin": 1.0, "all methods": {"on_each_member's_sign": {"agree": 2, "disagree": 0}, "on_each_pair's_order": {"agree": 1, "disagree": 0}}, "DD-PBE0 against HSE06": {"on_each_member's_sign": {"agree": 2, "disagree": 0}, "on_each_pair's_order": {"agree": 1, "disagree": 0}, "mean_difference": 4.0, "mean_absolute_difference_as_percent_of_the_mean_size": 2.4, "mean_absolute_difference_in_changes_between_members_as_percent_of_their_mean_size": 23.1}, "PBEsol against HSE06": {"on_each_member's_sign": {"agree": 2, "disagree": 0}, "on_each_pair's_order": {"agree": 1, "disagree": 0}, "mean_difference": 83.1, "mean_absolute_difference_as_percent_of_the_mean_size": 49.2, "mean_absolute_difference_in_changes_between_members_as_percent_of_their_mean_size": 85.4}}}, {"quantity": "the net spin in the space that is nearer to the guest than to any other atom, in electrons", "methods_and_checks": ["These are calculated by DFT in VASP, in HSE06, a dielectric-dependent PBE0, r²SCAN and PBEsol, all at HSE06's static structure, with no spin–orbit coupling. Even in the hybrids, a small isotropic part can be off by tens of per cent or more for that reason, as each record's tests on radicals show. Each cell has one k-point. For the same spin density a coupling goes as 1/S. Against measured couplings, HSE06's median error in size was 7% for nuclei other than transition-metal guests' own, which passed our check, and 39% for those, which missed it: d³ and d⁵ ions were too small, and the d⁷ and d⁸ ions of Co, Ni and Cu too large."], "members": [{"member": "Os_C(+1) in diamond", "note": "the PAW file's error in its metal's a is large", "HSE06": 0.727, "DD-PBE0": 0.707, "r²SCAN": 0.688, "PBEsol": 0.46}, {"member": "Os_Si(+1) in 4H-SiC", "note": "on the quasi-cubic site of Si; the PAW file's error in its metal's a is large", "HSE06": 0.667, "DD-PBE0": 0.631, "r²SCAN": 0.609, "PBEsol": 0.549}], "agreement": {"margin": 0.02, "all methods": {"on_each_member's_sign": {"agree": 2, "disagree": 0}, "on_each_pair's_order": {"agree": 0, "disagree": 1}}, "DD-PBE0 against HSE06": {"on_each_member's_sign": {"agree": 2, "disagree": 0}, "on_each_pair's_order": {"agree": 1, "disagree": 0}, "mean_difference": -0.028, "mean_absolute_difference_as_percent_of_the_mean_size": 4.0, "mean_absolute_difference_in_changes_between_members_as_percent_of_their_mean_size": 26.7}, "r²SCAN against HSE06": {"on_each_member's_sign": {"agree": 2, "disagree": 0}, "on_each_pair's_order": {"agree": 1, "disagree": 0}, "mean_difference": -0.0485, "mean_absolute_difference_as_percent_of_the_mean_size": 7.0, "mean_absolute_difference_in_changes_between_members_as_percent_of_their_mean_size": 31.7}, "PBEsol against HSE06": {"on_each_member's_sign": {"agree": 2, "disagree": 0}, "on_each_pair's_order": {"agree": 0, "disagree": 1}, "mean_difference": -0.192, "mean_absolute_difference_as_percent_of_the_mean_size": 27.6, "mean_absolute_difference_in_changes_between_members_as_percent_of_their_mean_size": 248.3}}}]}